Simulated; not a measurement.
{"formula": "Ca4Cu5Si3", "space_group": "Cm", "property": "plasma frequency and Fermi velocity", "method": {"name": "r²SCAN", "program": "The DFT code and BoltzTraP2 26.3.1", "known_error": "In our tests on 28 metals, its plasma frequencies missed the measured ones by 13% in the median and were mostly too high, most of all in the magnets Fe and FeSn, at 1.7 and 2.6 times the measured."}, "notes": ["BoltzTraP2 interpolated the bands from 282 irreducible k-points. The sums over the Fermi surface are at 300 K, without spin–orbit coupling. The plasma frequency is Drude's, unscreened. All electrons are taken to have one mean free path λ, which isn't calculated. Correlations that make electrons heavier are left out."], "structure": {"cell": {"a": 10.192, "b": 4.283, "c": 10.048, "beta": 92.29}, "sites": [["Ca", "2a", 0, 0, 0], ["Ca", "2a", 0.1965, 0, 0.2904], ["Ca", "2a", 0.4952, 0, 0.4916], ["Ca", "2a", 0.6947, 0, 0.7949], ["Cu", "2a", 0.199, 0, 0.5854], ["Cu", "2a", 0.4045, 0, 0.7919], ["Cu", "2a", 0.4739, 0, 0.1869], ["Cu", "2a", 0.7213, 0, 0.0877], ["Cu", "2a", 0.8981, 0, 0.2921], ["Si", "2a", 0.2954, 0, 1.0076], ["Si", "2a", 0.7944, 0, 0.5146], ["Si", "2a", 0.9769, 0, 0.6947]], "relaxed_in": "r²SCAN", "starting_structure": "a guess, made by putting other elements into a known structure and scaling its cell"}, "values": {"plasma_frequency_eV": 2.6, "rms_fermi_velocity_1e5_m_per_s": 3.95, "resistivity_times_mean_free_path_1e-16_ohm_m2": 36.2, "lowest_plasma_frequency_eV": 1.72, "highest_plasma_frequency_eV": 3.34, "resistivity_times_mean_free_path_along_best_axis_1e-16_ohm_m2": 22.4, "resistivity_times_mean_free_path_along_worst_axis_1e-16_ohm_m2": 81.6}, "ground_state": {"method": "r²SCAN", "program": "dft", "energy_above_hull_meV_per_atom": 24, "magnetic_order": "none"}, "notes_on_the_results": {"notes": ["The plasma frequency is 3.34 eV along b, 2.47 at 20° from [10−1] and 1.72 at 21° from [101], with a root mean square of 2.60. On their own k-mesh, these sums have 0.30 states per eV and atom at the Fermi level.", "The resistivity times λ is 22.4 × 10⁻¹⁶ Ω m² along b, 38.6 at 16° from a and 81.6 at 16° from the normal to the ab plane, with a harmonic mean of 36.2."]}, "run_times": {"this_property": ["r²SCAN single point with band energies, 3 runs (12 atoms, 192 k-points): from 22 s (bands at 112 k-points) to 47 s (bands at 320 k-points) on 16 vCPUs (AMD EPYC), summing to 1.7 min.", "BoltzTraP2, band interpolation and Boltzmann transport, 2 runs (12 atoms, 5 bands): 3 s (112 irreducible k-points) and 3 s (282 irreducible k-points) on 4 vCPUs (AMD EPYC).", "Together these used 28 vCPU-minutes."]}}